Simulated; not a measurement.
{"material": "Pm-3m CoAl(110) on Ia-3 Lu₂O₃(110)", "family": "metals on semiconductors and insulators", "design": {"substrate": "Lu2O3", "film": "CoAl", "fit": 1}, "method": "One abrupt interface between two stoichiometric slabs in vacuum, at 0 K, with the film strained to the substrate. Indices are on the axes of each space group's standard setting. Each crystal was relaxed beforehand in r²SCAN+rVV10 in VASP. The learned potential PET-MAD ranked its faces and endings, and with D3 chose the arrangement, and but for magnetic metals and some other magnets set the film's thinning and inner displacements and each slab's far face, which DFT holds as they are. r²SCAN+rVV10 in our DFT code (PAW, 480 eV, dipole correction) relaxed up to 6 Å on each side of the interface, and the same atoms of each slab alone, for up to three pairs of endings. The values are those of the pair with the highest work of separation less the cost of its two cuts, which is the potential's less what the bare slabs gain in DFT. Band edges are those of the unstrained bulk crystals in HSE06, plus any spin–orbit shift from r²SCAN in VASP, lined up by the atoms' potentials in each slab's middle, and followed to the interface along any field there.", "check_against_measurements": {"summary": "The barriers were compared with published measurements on 249 pairs, whatever face was measured and with a pair's two barriers related by its measured gap, and were 0.45 eV off for electrons and 0.53 for holes (root mean square), with the largest misses on wide gaps. Their differences between two substrates under one metal beat predicting none, though for electrons only narrowly without the gaps of over 5 eV, but those between two metals on one substrate didn't: they were 0.44 eV off against 0.38, though 70% of those measured at 0.2 eV or more had the right sign. The works were compared with those of 62 pairs, mostly from liquid drops on ceramics or glass and then raised by 28% (the median by which the solid metals' calculated surface energies exceed their liquids' measured surface tensions), and were 0.76 J/m² too high on average, most of all on nitrides, SiC and diamond, and their differences were worse than predicting none (1.04 against 0.54 J/m²). The dipole is unchecked. Where two metals' barriers were calculated to differ by 0.65 eV or more, the measured difference was typically a third of that, so a ranking of metals is the calculation's, and may not hold in real contacts. The 25 electron barriers that were calculated at 0.6 eV or less, with 1.5 eV or more for holes, were 0.5 eV too low on average. About a fifth of the library was added after this comparison: most of its magnets, ordered alloys and semimetals, every crystal of over 24 atoms, and those with Pr, Nd or a noble gas. Eleven electron barriers with those metals, seven of them Cr's, were then 0.77 eV off, or 0.43 without Cr on BN, which was 2.2 eV too low. Three more were stopped unfinished.", "properties": {"electron barrier": {"bar": "missed, with an error in a change of substrate of 0.63 eV, against a bar of 0.40 and 1.31 for predicting no change", "least_change_taken_as_resolved": "0.65 eV"}, "hole barrier": {"bar": "missed, with an error in a change of substrate of 0.80 eV, against a bar of 0.40 and 1.71 for predicting no change", "least_change_taken_as_resolved": "0.8 eV"}}, "failed": {"a barrier's change between two metals on one substrate": "an error of 0.44 eV, against a bar of 0.40 and 0.38 for predicting no change", "work of separation": "an error in a change of 1.04 J/m², against a bar of 0.45 and 0.54 for predicting no change"}}, "warnings": ["The 4f electrons of Lu are held in the core, as for a trivalent atom, by pslibrary's PAW files with an added f projector that was set by agreement with VASP.", "Only those faces of Lu₂O₃ that have small cells were tried, so it may have one of lower energy.", "Nothing tests how far the two crystals would react in time, or whether this interface could be grown. Other faces, endings or oxygen contents can give very different values."], "caution": "Some of these results are doubtful; see the notes after them.", "substrate": {"formula": "Lu2O3", "space_group": "Ia-3", "face": "(110)", "cells_in_the_ending": 1, "outer_planes_before_relaxing": "LuO₃, Lu₃O₂ at 0.4 Å, O at 0.6 Å, Lu₃O₃ at 2.0 Å", "on_the_relaxed_bare_face": "each element's outermost atom lies at a depth of 0.0 Å for O and 0.2 Å for Lu", "hse06_gap_eV": 5.72, "r2scan_rvv10_gap_without_spin_orbit_coupling_eV": 4.64, "spin_orbit_coupling_included": true, "bare_ionisation_energy_eV": 6.21, "bare_electron_affinity_eV": 0.5}, "film": {"formula": "CoAl", "space_group": "Pm-3m", "face": "(110)", "cells_in_the_ending": 1, "outer_planes_before_relaxing": "CoAl, CoAl at 2.0 Å", "on_the_relaxed_bare_face": "each element's outermost atom lies at a depth of 0.0 Å for Al and 0.1 Å for Co", "note": "The lattice lengths are the unstrained crystal's, and the bare levels the strained film's.", "bare_work_function_eV": 4.91}, "fit": "6 cells of CoAl(110) on 1 of Lu₂O₃(110), with [001] along [1-1-1], in 74.1 Å² and 172 atoms; the film is strained by +5.0% and +5.0% in the plane and −1.9% along its normal", "values": {"electron_barrier_eV": 2.02, "hole_barrier_eV": 3.7, "work_of_separation_J_per_m2": 1.34, "shortest_distance_across_A": 1.9, "interface_dipole_eV": 2.4}, "standard_errors": {"work_of_separation_J_per_m2": 0.01, "electron_barrier_eV": 0.05, "hole_barrier_eV": 0.05, "interface_dipole_eV": 0.05}, "definitions": {"electron_barrier_eV": "The substrate's conduction edge less the Fermi level.", "hole_barrier_eV": "The Fermi level less the substrate's valence edge.", "work_of_separation_J_per_m2": "The energy to part the interface into two relaxed slabs, with the film still strained.", "shortest_distance_across_A": "The shortest distance between an atom of the substrate and one of the film.", "interface_dipole_eV": "How far joining raises the film's levels against the substrate's, from where a common vacuum level puts them.", "standard_errors": "Rough allowances for tied endings, a field in a slab, charge in r²SCAN's bands or a semimetal's gap on the k-mesh. They aren't statistical, and leave out the method's own error."}, "search": ["the learned potential PET-MAD, with D3's dispersion, relaxed 32 placings of 2 pairs of endings, and has a work of separation of 1.51 J/m² for this one", "Lu₂O₃ ends, before relaxing and in one cell of its face, in LuO₃, Lu₃O₂ at 0.4 Å, O at 0.6 Å, Lu₃O₃ at 2.0 Å", "CoAl ends, before relaxing and in one cell of its face, in CoAl, CoAl at 2.0 Å"], "other_endings": ["in the same DFT with Lu₂O₃ ending in Lu₃O₃, LuO₃ at 0.4 Å, LuO₃ at 1.8 Å, Lu₃O₂ at 2.2 Å, which ranks 0.02 J/m² behind: electron barrier 2.12 eV, hole barrier 3.60 eV, dipole +2.51 eV and work of separation 1.32 J/m², with a bare ionisation energy of 6.00 eV for Lu₂O₃ and Al–O nearest across (its joined cell's furthest atom, of O, moved 0.39 Å)", "another pair of endings ties with the first, in this ranking or in the potential's alone, so its values could have come first"], "bonding": "shortest distance across 1.90 Å (Al–O, the film's atom first); contacts within 1.17 times their covalent radii and 0.7 Å of both atoms' shortest: Al–O 4.0 per nm² at 1.90–1.97 Å, Co–O 1.3 per nm² at 2.12 Å, Co–Lu 4.0 per nm² at 2.60–3.00 Å, Al–Lu 2.7 per nm² at 2.87–3.01 Å", "structure": {"cell_A": [[8.868, 0.0, 0.0], [-2.956, 8.36, 0.0], [0.0, 0.0, 43.2]], "symbols": "Lu O O O Lu Lu O O O Lu O Lu O O Lu Lu O O Lu O Lu O O O Lu Lu O O O Lu O Lu O O Lu Lu O O Lu O Lu O O O Lu Lu O O O Lu O Lu O O Lu Lu O O Lu O Lu O O O Lu Lu O O O Lu O Lu O O Lu Lu O O Lu O Lu O O O Lu Lu O O O Lu O Lu O O Lu Lu O O Lu O Co Al Co Al Co Al Co Al Co Al Co Al Co Al Co Al Co Al Co Al Co Al Co Al Co Al Co Al Co Al Co Al Co Al Co Al Co Al Co Al Co Al Co Al Co Al Co Al Co Al Co Al Co Al Co Al Co Al Co Al Co Al Co Al Co Al Co Al Co Al Co Al", "substrate_atoms": 100, "positions_from_the_learned_potential_A": [[1.67, 4.94, 7.4], [5.23, 7.74, 7.33], [4.97, 0.75, 7.33], [3.8, 4.96, 7.41], [4.21, 2.81, 7.59], [-1.71, 7.02, 7.61], [6.28, 3.16, 7.72], [1.95, 2.93, 7.67], [-0.44, 5.33, 7.5], [7.05, 1.13, 7.77], [-0.74, 8.27, 8.94], [4.24, 6.38, 8.91], [1.95, 6.17, 9.07], [-0.46, 2.19, 9.22], [-1.44, 4.14, 9.16], [1.44, 8.33, 9.24], [6.37, 6.11, 9.34], [3.9, 2.1, 9.58], [1.64, 1.95, 9.54], [6.57, 0.08, 9.6], [-1.29, 7.15, 10.9], [6.37, 3.15, 10.95], [3.95, 5.44, 10.92], [-0.45, 5.08, 11.04], [1.68, 5.51, 11.13], [7.56, 1.33, 11.11], [1.97, 3.37, 11.2], [0.81, 7.6, 11.28], [0.82, 0.75, 11.3], [4.25, 3.29, 11.35], [3.79, 8.36, 12.62], [7.19, 4.32, 12.7], [-2.25, 6.5, 12.71], [3.66, 1.77, 12.86], [4.43, 6.27, 12.94], [1.48, 2.09, 12.94], [-0.7, 2.41, 13.03], [2.25, 6.04, 13.18], [1.67, 8.22, 13.18], [5.08, 4.18, 13.26], [7.59, 0.91, 14.51], [2.12, 3.41, 14.59], [-0.83, 4.95, 14.6], [0.97, 0.82, 14.67], [-1.67, 7.04, 14.75], [4.24, 2.86, 14.75], [0.45, 7.46, 14.83], [4.94, 7.13, 14.91], [5.46, 1.05, 14.92], [1.28, 5.36, 14.99], [5.21, 4.09, 16.24], [1.28, 2.23, 16.32], [7.9, 2.05, 16.33], [2.51, 6.41, 16.48], [4.43, -0.0, 16.56], [-1.48, 4.18, 16.56], [3.4, 1.95, 16.65], [-1.98, 6.31, 16.8], [4.63, 6.13, 16.8], [0.7, 4.27, 16.88], [4.63, 3.0, 18.13], [0.45, 7.31, 18.21], [0.97, 1.23, 18.22], [5.46, 0.9, 18.29], [7.59, 1.32, 18.37], [1.67, 5.5, 18.37], [4.94, 7.54, 18.45], [6.74, 3.41, 18.53], [3.79, 4.95, 18.54], [-1.67, 7.45, 18.61], [0.8, 4.18, 19.87], [4.23, 0.15, 19.98], [3.69, 2.34, 20.0], [6.63, 5.97, 20.16], [1.48, 2.09, 20.17], [4.45, 6.26, 20.18], [2.28, 6.62, 20.26], [8.13, 1.82, 20.43], [-1.3, 4.04, 20.43], [2.11, 0.0, 20.62], [1.69, 5.12, 21.74], [5.05, 7.57, 21.97], [4.98, 0.76, 21.98], [3.96, 4.99, 21.91], [4.25, 2.87, 22.08], [-1.68, 7.01, 22.14], [6.36, 3.26, 22.12], [2.05, 2.99, 22.1], [-0.44, 5.22, 22.23], [7.14, 1.16, 22.24], [-0.86, 8.25, 23.73], [4.19, 6.41, 23.55], [2.07, 6.37, 23.38], [-0.39, 2.16, 23.46], [-1.36, 4.05, 23.78], [1.34, 8.24, 23.9], [6.24, 5.83, 23.98], [3.84, 2.17, 24.32], [1.61, 1.95, 23.84], [6.49, 0.39, 24.46], [7.49, 1.6, 35.76], [6.01, 3.69, 35.87], [7.49, 3.69, 33.86], [6.01, 1.6, 33.91], [7.49, 1.6, 31.95], [6.01, 3.69, 31.95], [7.47, 3.69, 30.0], [6.01, 1.6, 30.02], [7.46, 1.59, 28.08], [5.95, 3.69, 28.04], [7.5, 3.71, 26.33], [6.12, 1.58, 25.93], [4.54, 5.78, 35.76], [3.06, 7.87, 35.87], [4.54, 7.87, 33.86], [3.06, 5.78, 33.91], [4.54, 5.78, 31.95], [3.06, 7.87, 31.95], [4.57, 7.86, 30.0], [3.08, 5.77, 30.0], [4.58, 5.79, 28.0], [3.12, 7.86, 28.12], [4.35, 7.76, 26.11], [2.93, 5.72, 26.16], [4.54, 1.6, 35.76], [3.06, 3.69, 35.87], [4.54, 3.69, 33.86], [3.06, 1.6, 33.91], [4.54, 1.6, 31.95], [3.06, 3.69, 31.95], [4.54, 3.7, 30.01], [3.07, 1.6, 30.0], [4.59, 1.59, 28.06], [3.08, 3.69, 28.03], [4.52, 3.78, 26.07], [3.25, 1.69, 26.12], [1.58, 5.78, 35.76], [0.1, 7.87, 35.87], [1.58, 7.87, 33.86], [0.1, 5.78, 33.91], [1.58, 5.78, 31.95], [0.1, 7.87, 31.95], [1.58, 7.86, 30.0], [0.08, 5.79, 30.01], [1.57, 5.78, 28.14], [0.0, 7.87, 28.09], [1.55, 7.85, 26.44], [0.14, 5.77, 26.15], [1.58, 1.6, 35.76], [0.1, 3.69, 35.87], [1.58, 3.69, 33.86], [0.1, 1.6, 33.91], [1.58, 1.6, 31.95], [0.1, 3.69, 31.95], [1.6, 3.68, 30.02], [0.1, 1.59, 29.99], [1.6, 1.59, 28.07], [0.12, 3.7, 28.13], [1.49, 3.64, 26.23], [0.03, 1.65, 26.2], [-1.38, 5.78, 35.76], [6.01, 7.87, 35.87], [-1.38, 7.87, 33.86], [6.01, 5.78, 33.91], [-1.37, 5.78, 31.95], [6.01, 7.87, 31.95], [-1.4, 7.88, 30.0], [6.01, 5.79, 29.99], [-1.42, 5.8, 28.04], [6.02, 7.87, 27.92], [-1.23, 8.07, 25.98], [6.09, 5.84, 25.86]], "relaxed_positions_A": [[1.67, 4.94, 7.4], [5.23, 7.74, 7.33], [4.97, 0.75, 7.33], [3.8, 4.96, 7.41], [4.21, 2.81, 7.59], [-1.71, 7.02, 7.61], [6.28, 3.16, 7.72], [1.95, 2.93, 7.67], [-0.44, 5.33, 7.5], [7.05, 1.13, 7.77], [-0.74, 8.27, 8.94], [4.24, 6.38, 8.91], [1.95, 6.17, 9.07], [-0.46, 2.19, 9.22], [-1.44, 4.14, 9.16], [1.44, 8.33, 9.24], [6.37, 6.11, 9.34], [3.9, 2.1, 9.58], [1.64, 1.95, 9.54], [6.57, 0.08, 9.6], [-1.29, 7.15, 10.9], [6.37, 3.15, 10.95], [3.95, 5.44, 10.92], [-0.45, 5.08, 11.04], [1.68, 5.51, 11.13], [7.56, 1.33, 11.11], [1.97, 3.37, 11.2], [0.81, 7.6, 11.28], [0.82, 0.75, 11.3], [4.25, 3.29, 11.35], [3.79, 8.36, 12.62], [7.19, 4.32, 12.7], [-2.25, 6.5, 12.71], [3.66, 1.77, 12.86], [4.43, 6.27, 12.94], [1.48, 2.09, 12.94], [-0.7, 2.41, 13.03], [2.25, 6.04, 13.18], [1.67, 8.22, 13.18], [5.08, 4.18, 13.26], [7.59, 0.91, 14.51], [2.12, 3.41, 14.59], [-0.83, 4.95, 14.6], [0.97, 0.82, 14.67], [-1.67, 7.04, 14.75], [4.24, 2.86, 14.75], [0.45, 7.46, 14.83], [4.94, 7.13, 14.91], [5.46, 1.05, 14.92], [1.28, 5.36, 14.99], [5.21, 4.09, 16.24], [1.28, 2.23, 16.32], [7.9, 2.05, 16.33], [2.51, 6.41, 16.48], [4.43, 0.0, 16.56], [-1.48, 4.18, 16.56], [3.4, 1.95, 16.65], [-1.98, 6.31, 16.8], [4.63, 6.13, 16.8], [0.7, 4.27, 16.88], [4.63, 3.0, 18.13], [0.45, 7.31, 18.21], [0.97, 1.23, 18.22], [5.46, 0.9, 18.29], [7.59, 1.32, 18.37], [1.67, 5.5, 18.37], [4.94, 7.54, 18.45], [6.74, 3.41, 18.53], [3.79, 4.95, 18.54], [-1.67, 7.45, 18.61], [0.81, 4.18, 19.84], [4.22, 0.15, 19.96], [3.67, 2.32, 19.95], [6.61, 5.96, 20.13], [1.47, 2.09, 20.16], [4.44, 6.26, 20.17], [2.27, 6.61, 20.22], [8.14, 1.84, 20.39], [-1.29, 4.04, 20.4], [2.1, -0.0, 20.57], [1.7, 5.12, 21.72], [5.04, 7.58, 21.9], [4.98, 0.78, 21.91], [3.94, 5.0, 21.87], [4.23, 2.87, 22.05], [-1.7, 7.0, 22.1], [6.34, 3.26, 22.04], [2.05, 3.0, 22.05], [-0.45, 5.23, 22.16], [7.13, 1.17, 22.2], [-0.85, 8.24, 23.64], [4.17, 6.46, 23.49], [2.08, 6.43, 23.28], [-0.39, 2.21, 23.33], [-1.38, 4.06, 23.68], [1.34, 8.28, 23.82], [6.22, 5.84, 23.88], [3.78, 2.13, 24.17], [1.59, 1.92, 23.76], [6.49, 0.38, 24.4], [7.55, 1.61, 35.73], [6.07, 3.7, 35.84], [7.55, 3.7, 33.83], [6.07, 1.61, 33.88], [7.55, 1.61, 31.92], [6.07, 3.7, 31.92], [7.53, 3.7, 29.98], [6.07, 1.61, 29.98], [7.52, 1.61, 28.06], [6.04, 3.71, 28.01], [7.58, 3.72, 26.26], [6.2, 1.6, 25.9], [4.6, 5.79, 35.73], [3.12, 7.88, 35.84], [4.6, 7.88, 33.83], [3.12, 5.79, 33.88], [4.6, 5.79, 31.92], [3.12, 7.88, 31.92], [4.63, 7.88, 29.97], [3.14, 5.79, 29.97], [4.64, 5.8, 28.0], [3.18, 7.87, 28.09], [4.41, 7.77, 26.07], [3.01, 5.72, 26.17], [4.6, 1.61, 35.73], [3.12, 3.7, 35.84], [4.6, 3.7, 33.83], [3.12, 1.61, 33.88], [4.6, 1.61, 31.92], [3.12, 3.7, 31.92], [4.6, 3.71, 29.97], [3.14, 1.61, 29.96], [4.66, 1.61, 28.0], [3.13, 3.69, 28.02], [4.6, 3.82, 26.09], [3.3, 1.73, 26.04], [1.64, 5.79, 35.73], [0.16, 7.88, 35.84], [1.64, 7.88, 33.83], [0.16, 5.79, 33.88], [1.64, 5.79, 31.92], [0.16, 7.88, 31.92], [1.64, 7.88, 29.97], [0.13, 5.8, 29.98], [1.62, 5.79, 28.11], [0.08, 7.88, 28.04], [1.63, 7.86, 26.37], [0.19, 5.77, 26.1], [1.64, 1.61, 35.73], [0.16, 3.7, 35.84], [1.64, 3.7, 33.83], [0.16, 1.61, 33.88], [1.64, 1.61, 31.92], [0.16, 3.7, 31.92], [1.66, 3.69, 29.99], [0.17, 1.6, 29.96], [1.67, 1.6, 28.05], [0.17, 3.71, 28.11], [1.56, 3.66, 26.21], [0.11, 1.66, 26.21], [-1.31, 5.79, 35.73], [6.07, 7.88, 35.84], [-1.32, 7.88, 33.83], [6.07, 5.79, 33.88], [-1.31, 5.79, 31.92], [6.07, 7.88, 31.92], [-1.34, 7.89, 29.97], [6.08, 5.8, 29.96], [-1.35, 5.82, 28.0], [6.09, 7.88, 27.89], [-1.18, 8.08, 25.92], [6.15, 5.86, 25.78]], "largest_force_eV_per_A": 0.054}, "notes_on_the_results": {"known_limit": "Against measurements of liquid metals on crystals with a gap, this method's works of separation did worse than predicting no change. They are those of ideal, clean faces, and can be many times the measured ones, above all on diamond, SiC and nitrides. Where our DFT code holds a lanthanide's 4f shell in the core, it uses pslibrary's PAW files with an added f projector. That projector was set by agreement with VASP, so a repeat in VASP isn't wholly independent. "}, "run_times": ["structure search with the learned potential PET-MAD and D3 (172 atoms): 332 s on 16 vCPUs (AMD EPYC).", "r²SCAN+rVV10 potentials and edges of a bulk crystal in our DFT code (40 atoms): 13 s on 16 vCPUs (AMD EPYC).", "HSE06 band edges of a bulk crystal in our DFT code (40 atoms): 102 s on 60 vCPUs (AMD EPYC).", "r²SCAN+rVV10 relaxation of a slab in our DFT code, 5 runs (100 to 172 atoms): 155 to 3,618 s each on 16 vCPUs (AMD EPYC, Intel Xeon).", "r²SCAN+rVV10 single point of a slab in our DFT code, 4 runs (100 to 172 atoms): 233 to 2,427 s each on 16 vCPUs (AMD EPYC).", "r²SCAN+rVV10 relaxation of a slab in our DFT code (72 atoms): 53 s on 16 vCPUs (AMD EPYC).", "r²SCAN+rVV10 single point of a slab in our DFT code (72 atoms): 57 s on 16 vCPUs (AMD EPYC)."]}